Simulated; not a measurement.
{"property": "ideal tensile strength", "host": "IrO2", "host_structure": "rutile-type", "load": "tension along [0 0 1]", "series": ["Ideal strengths of rutile-type IrO2", "The ideal strength of rutile-type crystals in tension along [0 0 1]"], "definition": "The crystal is stretched along [0 0 1], which is z, with its atoms and the other five stresses relaxed. The x axis is along [1 0 0]. The ideal strength is the first peak of the true stress against the engineering strain, along a path that keeps the cell's periodicity and the symmetry that the load leaves. It is an upper bound for a crystal with no defects, and real ones usually fail far below it.", "method": "r²SCAN, PBEsol and RPBE each relaxed the crystal and followed its own path, in VASP 6.6.1 (a patched build), in a cell of 6 atoms with 1,458 k-points and Methfessel–Paxton smearing of 0.2 eV. All values are from plane waves to 600 eV and the PAW datasets Ir_sv_GW and O_GW_new. Stresses were corrected for the basis's Pulay stress. An optimiser of ours relaxed whatever the load's symmetry leaves free, until what was left should change the stress by about 1% or 0.02 GPa, though a point, even the peak, can be some 6% high where the crystal is about to give way. The highest point was then nudged, within that symmetry, and relaxed again more tightly. A fall of under 2% or 0.12 GPa isn't counted as a peak. The peak is the highest calculated point, so its strain can be off by half a step, and its stress can be about 2% low. The runs had no spin. r²SCAN's path was tested near its highest stress, and further back if it was unstable there. The test took the phonons by finite displacements (Phonopy), at the 4 wavevectors of a supercell of 24 atoms with 216 k-points, and long waves in every direction from the elastic constants under that stress. It misses instabilities at other wavevectors, and any that has healed by that strain. Wavevectors are in the conventional cell's reciprocal vectors. A long wave's stiffness isn't given where a phonon at Γ is imaginary. There is no spin–orbit coupling, zero-point motion or temperature.", "known_errors": "On the cases calculated so far, the main method missed its check against published measurements, most of them taken from abstracts or at second hand: the limit in tension should be at least the strength of the best whiskers, nanowires and sheets, and was 2.4 times that at the median of 31 axes. But it was over 10% below in 5, mostly fcc metals along [1 1 0], whose measurements are themselves doubtful. Over all, the order was right in 84% of the pairs whose measurements differ by over 30%. In a sample of cases, a finer k-mesh with less smearing moved most peaks by under 1%, but several metals' by up to 7%. Where a curve pauses, the mesh can also decide whether that pause counts as the first peak, and so change the value severalfold. Single points in a second code, our DFT code, on the same structures gave most peak stresses within 2%, and all over 1 GPa within 6%. A metal's first slope is less certain than its peak. ", "doubts": ["Some of these results are doubtful; see the notes after them."], "peak_stress_GPa": {"r2SCAN": 65.1, "PBEsol": 59.2, "RPBE": 48.3}, "agreement": "The methods span 16.8 GPa, or 29% of their mean size.", "strain_at_the_peak_percent": {"r2SCAN": 17.5, "PBEsol": 17.5, "RPBE": 15.0}, "how_the_path_ends": {"r2SCAN, PBEsol and RPBE": "The stress passes through a smooth peak."}, "earlier_instability": "In r²SCAN the path becomes unstable at about 14.0% strain and 62.6 GPa, which is 96% of its highest stress, by a soft phonon at Γ. Beyond that the crystal would leave this path. It may fail there, or turn into a less symmetric form that carries more, which wasn't followed.", "peak_stress_over_modulus_under_this_load_r2SCAN": 0.124, "unstrained_crystal": {"space_group": "P4_2/mnm (136)", "conventional_cell_to_which_the_indices_refer": {"r2SCAN": {"a_ang": 4.488, "c_ang": 3.161}, "PBEsol": {"a_ang": 4.473, "c_ang": 3.154}, "RPBE": {"a_ang": 4.567, "c_ang": 3.192}}, "modulus_under_this_load_from_the_elastic_constants_r2SCAN_GPa": 525, "the_same_from_a_parabola_through_the_path's_first_three_points_r2SCAN_GPa": 529, "structure_r2SCAN": {"cell_ang": [[4.488, 0.0, 0.0], [0.0, 4.488, 0.0], [0.0, 0.0, 3.161]], "atoms_ang": ["Ir 0.000 0.000 0.000", "Ir 2.244 2.244 1.581", "O 1.385 1.385 0.000", "O 3.103 3.103 0.000", "O 0.859 3.629 1.581", "O 3.629 0.859 1.581"]}}, "path_r2SCAN": {"columns": ["strain_percent", "stress_GPa", "energy_meV_per_atom", "volume_change_percent", "strain_along_x_percent", "strain_along_y_percent", "the_Ir–O_bond_that_stretches_most_ang"], "rows": ["0.0 | -0.03 | 0.0 | 0.0 | 0.0 | 0.0 | 1.994", "1.0 | 5.29 | 1.8 | 0.3 | -0.3 | -0.3 | 2.0", "2.5 | 13.4 | 10.9 | 0.9 | -0.8 | -0.8 | 2.011", "5.0 | 26.7 | 43.5 | 2.0 | -1.4 | -1.4 | 2.032", "7.5 | 39.2 | 96.3 | 3.3 | -2.0 | -2.0 | 2.056", "10.0 | 50.1 | 167.2 | 4.8 | -2.4 | -2.4 | 2.083", "12.5 | 59.2 | 253.2 | 6.3 | -2.8 | -2.8 | 2.112", "15.0 | 64.8 | 350.5 | 8.0 | -3.1 | -3.1 | 2.143", "17.5 | 65.1 | 451.4 | 9.4 | -3.5 | -3.5 | 2.177", "20.0 | 62.8 | 549.9 | 10.8 | -3.9 | -3.9 | 2.212"]}, "tests_of_stability_r2SCAN": {"columns": ["strain_percent", "lowest_phonon", "stiffness_of_the_softest_long_wave_GPa"], "rows": ["10.0 | 2.74 THz at q = (0.5, 0.5, 0) | 24.5", "12.5 | 2.19 THz at q = (0.5, 0.5, 0) | 23.5", "15.0 | 1.85i THz at Γ | –"]}, "path_PBEsol_strain_percent_and_stress_GPa": "0.0 -0.01; 1.0 5.21; 2.5 13.2; 5.0 26.4; 7.5 38.8; 10.0 49.7; 12.5 56.1; 15.0 58.7; 17.5 59.2; 20.0 57.9", "path_RPBE_strain_percent_and_stress_GPa": "0.0 -0.01; 1.0 4.55; 2.5 11.5; 5.0 22.7; 7.5 33.1; 10.0 41.8; 12.5 46.6; 15.0 48.3; 17.5 48.0; 20.0 45.9", "at_the_highest_stress_r2SCAN": {"space_group": "P4_2/mnm (136)", "stresses_xx_yy_zz_yz_xz_xy_GPa_tension_positive": [0.0, 0.0, 65.1, 0.0, 0.0, 0.0], "bonds_in_the_cell_with_their_lengths_unstrained_and_here_ang": ["8 Ir–O: 1.99 to 2.18", "4 Ir–O: 1.96 to 1.93"], "structure": {"cell_ang": [[4.33, 0.0, 0.0], [0.0, 4.33, 0.0], [0.0, 0.0, 3.714]], "atoms_ang": ["Ir 0.000 0.000 0.000", "Ir 2.165 2.165 1.857", "O 1.362 1.362 0.000", "O 2.968 2.968 0.000", "O 0.803 3.527 1.857", "O 3.527 0.803 1.857"]}}, "notes_on_the_results": {"doubts": ["At the highest stress, r²SCAN has a state with moments of up to 0.7 μB that is 19.4 meV an atom lower. On the same structure its stress is about 58.1 GPa, against 65.1 without spin."]}, "run_times": ["r²SCAN relaxation of the crystal, in VASP (6 atoms): 349 s on 32 vCPUs (AMD EPYC).", "r²SCAN relaxations along the path, in VASP (6 atoms): 646 s on 32 vCPUs (AMD EPYC).", "r²SCAN single point at the peak, and a trial of moments, in VASP (6 atoms): 115 s on 32 vCPUs (Intel Xeon).", "r²SCAN phonons and stiffness of the unstrained crystal, in VASP (24 atoms): 1,745 s on 32 vCPUs (AMD EPYC).", "r²SCAN phonons and stiffness of the strained crystal, in VASP, 3 runs (24 atoms): 1,955 to 3,941 s each on 32 vCPUs (AMD EPYC).", "PBEsol relaxation of the crystal, in VASP (6 atoms): 69 s on 32 vCPUs (AMD EPYC).", "PBEsol relaxations along the path, in VASP (6 atoms): 339 s on 32 vCPUs (AMD EPYC).", "RPBE relaxation of the crystal, in VASP (6 atoms): 79 s on 32 vCPUs (Intel Xeon).", "RPBE relaxations along the path, in VASP (6 atoms): 386 s on 32 vCPUs (AMD EPYC)."]}